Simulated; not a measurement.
{"material": "P-4m2 AlInAs₂(001) [zincblende (100)] on C2/m AlNbO₄(001)", "family": "junctions of semiconductors and insulators", "design": {"substrate": "AlNbO4", "film": "AlInAs2", "fit": 1}, "method": "One abrupt interface between two stoichiometric slabs in vacuum, at 0 K, with the film strained to the substrate. Indices are on the axes of each space group's standard setting. Each crystal was relaxed beforehand in r²SCAN+rVV10 in VASP. The learned potential PET-MAD ranked its faces and endings, and with D3 chose the arrangement, and but for magnetic metals and some other magnets set the film's thinning and inner displacements and each slab's far face, which DFT holds as they are. r²SCAN+rVV10 in our DFT code (PAW, 480 eV, dipole correction) relaxed up to 6 Å on each side of the interface, and the same atoms of each slab alone, for up to three pairs of endings. The values are those of the pair with the highest work of separation less the cost of its two cuts, which is the potential's less what the bare slabs gain in DFT. Band edges are those of the unstrained bulk crystals in HSE06, plus any spin–orbit shift from r²SCAN in VASP, lined up by the atoms' potentials in each slab's middle, and followed to the interface along any field there.", "check_against_measurements": {"summary": "The valence offsets were compared with published measurements on 103 pairs, whatever face was measured, and the conduction offsets on 40, many of them derived from measured gaps. They were 0.91 and 0.93 eV off (root mean square). Half of the valence offsets were within 0.38 eV, but 19 missed by over 1 eV, and the worst by 3.9 eV. Sorted afterwards, those with a face that is said to be made neutral by a partly filled plane, or with a warning of a field, did no better than predicting no change, and those with a gap of over 6 eV were about 1.2 eV off. The work and the dipole are unchecked. About a fifth of the library was added after this comparison: most of its magnets, ordered alloys and semimetals, every crystal of over 24 atoms, and those with Pr, Nd or a noble gas.", "properties": {"valence offset": {"bar": "missed, with a mean error in a change of 0.92 eV, against a bar of 0.35 and 1.76 for predicting no change", "least_change_taken_as_resolved": "0.95 eV"}, "conduction offset": {"bar": "missed, with a mean error in a change of 0.70 eV, against a bar of 0.35 and 1.42 for predicting no change", "least_change_taken_as_resolved": "0.95 eV"}}}, "warnings": ["Under this face, AlInAs₂'s ordered cell has planes with unlike shares of In and Al, where a random alloy's are alike. So its bare levels and the values belong to this ordering and ending, and needn't be the alloy's.", "AlInAs₂ is a small ordered cell, which stands for a crystal whose mixed atoms are usually disordered. Its gap and band edges may differ from a random one's by a few tenths of an eV.", "Nothing tests how far the two crystals would react in time, or whether this interface could be grown. Other faces, endings or oxygen contents can give very different values."], "caution": "Some of these results are doubtful; see the notes after them.", "substrate": {"formula": "AlNbO4", "space_group": "C2/m", "lattice_lengths_A": [12.107, 3.755, 6.469], "face": "(001)", "cells_in_the_ending": 1, "outer_planes_before_relaxing": "AlO₂, NbO at 0.5 Å, O at 2.1 Å, O at 2.4 Å", "on_the_relaxed_bare_face": "each element's outermost atom lies at a depth of 0.0 Å for O, 0.4 Å for Al and 0.6 Å for Nb", "hse06_gap_eV": 5.12, "r2scan_rvv10_gap_without_spin_orbit_coupling_eV": 4.04, "spin_orbit_coupling_included": true, "bare_ionisation_energy_eV": 8.36, "bare_electron_affinity_eV": 3.25}, "film": {"formula": "AlInAs2", "space_group": "P-4m2", "lattice_lengths_A": [4.14, 4.14, 5.898], "face": "(001)", "cells_in_the_ending": 2, "outer_planes_before_relaxing": "In, As₂ at 1.6 Å, Al₂ at 2.9 Å", "on_the_relaxed_bare_face": "each element's outermost atom lies at a depth of 0.0 Å for In, 0.3 Å for As and 1.7 Å for Al", "note": "The lattice lengths are the unstrained crystal's, and the bare levels the strained film's.", "hse06_gap_eV": 1.4, "r2scan_rvv10_gap_without_spin_orbit_coupling_eV": 1.22, "spin_orbit_coupling_included": true, "bare_ionisation_energy_eV": 4.91, "bare_electron_affinity_eV": 3.51}, "fit": "4 cells of AlInAs₂(001) on 3 of AlNbO₄(001), with [010] along [1-30], in 68.2 Å² and 172 atoms; the film is strained by +3.4% and −3.8% in the plane and +0.4% along its normal", "values": {"valence_offset_eV": 4.05, "conduction_offset_eV": 0.34, "work_of_separation_J_per_m2": 0.51, "shortest_distance_across_A": 2.36, "interface_dipole_eV": 0.6, "alignment": "staggered (type II), with the lower conduction edge in AlNbO₄ and the higher valence edge in AlInAs₂"}, "standard_errors": {}, "definitions": {"valence_offset_eV": "The film's valence edge less the substrate's.", "conduction_offset_eV": "The film's conduction edge less the substrate's.", "work_of_separation_J_per_m2": "The energy to part the interface into two relaxed slabs, with the film still strained.", "shortest_distance_across_A": "The shortest distance between an atom of the substrate and one of the film.", "interface_dipole_eV": "How far joining raises the film's levels against the substrate's, from where a common vacuum level puts them."}, "search": ["the learned potential PET-MAD, with D3's dispersion, relaxed 32 placings, and has a work of separation of 0.50 J/m² for this one", "AlNbO₄ ends, before relaxing and in one cell of its face, in AlO₂, NbO at 0.5 Å, O at 2.1 Å, O at 2.4 Å", "AlInAs₂(001) is made neutral by a partly filled outer plane, and ends, before relaxing and in 2 cells of its face, in In, As₂ at 1.6 Å, Al₂ at 2.9 Å", "AlInAs₂'s indices are on its ordered cell's axes, and its (001) is the (100) face of its parent zincblende"], "other_endings": [], "bonding": "shortest distance across 2.36 Å (In–O, the film's atom first); contacts within 1.17 times their covalent radii and 0.7 Å of both atoms' shortest: In–O 2.9 per nm² at 2.36–2.37 Å", "structure": {"cell_A": [[-5.632, -6.054, 0.0], [5.632, -6.054, 0.0], [0.0, 0.0, 53.76]], "symbols": "O O Al O Nb O O Nb O Al O O O O Al O Nb O O Nb O Al O O O O Al O Nb O O Nb O Al O O O O Al O Nb O O Nb O Al O O O O Al O Nb O O Nb O Al O O O O Al O Nb O O Nb O Al O O O O Al O Nb O O Nb O Al O O O O Al O Nb O O Nb O Al O O O O Al O Nb O O Nb O Al O O In As As Al Al As As In In As As Al Al As As In In As As Al Al As As In In As As Al Al As As In In As As Al Al As As In In As As Al Al As As In In As As Al Al As As In In As As Al Al As As In", "substrate_atoms": 108, "positions_from_the_learned_potential_A": [[-0.0, -4.01, 6.6], [3.76, -7.83, 6.73], [0.0, -2.21, 6.98], [0.0, -0.22, 6.86], [-0.0, -5.75, 7.25], [-0.0, -2.32, 8.77], [-0.0, -5.62, 9.04], [-0.0, -2.17, 10.55], [3.75, -7.7, 10.75], [-0.0, -5.76, 10.89], [0.0, -0.05, 11.11], [-0.0, -3.94, 11.14], [-0.0, -2.0, 12.84], [-0.0, -5.88, 12.87], [0.0, -0.18, 13.08], [-1.88, -4.3, 13.25], [-0.0, -3.77, 13.45], [0.0, -0.33, 14.9], [-0.0, -3.63, 15.24], [0.0, -0.19, 16.69], [-0.0, -5.72, 16.9], [-0.0, -3.78, 17.07], [-1.88, -4.13, 17.28], [-0.0, -1.96, 17.31], [-0.0, -0.02, 19.02], [-0.01, -3.91, 19.04], [-1.88, -4.24, 19.26], [-1.88, -2.32, 19.41], [-0.0, -1.79, 19.58], [-1.9, -4.38, 21.18], [-0.02, -1.68, 21.37], [-1.88, -4.23, 22.96], [0.01, -3.76, 23.23], [0.02, -1.77, 23.16], [-1.86, -2.19, 23.43], [-2.0, -6.07, 23.62], [-1.88, -10.06, 6.6], [-3.75, -7.83, 6.73], [-1.88, -8.27, 6.98], [-1.88, -6.28, 6.86], [3.75, -5.75, 7.25], [-1.88, -8.37, 8.77], [3.75, -5.62, 9.04], [-1.88, -8.22, 10.55], [-3.76, -7.7, 10.75], [3.75, -5.76, 10.89], [-1.88, -6.11, 11.11], [-1.88, -9.99, 11.14], [-1.88, -8.06, 12.84], [3.75, -5.88, 12.87], [-1.88, -6.23, 13.08], [1.88, -4.3, 13.25], [-1.88, -9.82, 13.45], [-1.88, -6.39, 14.9], [-1.88, -9.68, 15.24], [-1.88, -6.24, 16.69], [3.75, -5.72, 16.9], [-1.88, -9.84, 17.07], [1.88, -4.13, 17.28], [-1.88, -8.01, 17.31], [-1.88, -6.06, 19.0], [-1.87, -9.96, 19.04], [1.88, -4.25, 19.21], [1.88, -2.32, 19.39], [-1.88, -7.84, 19.54], [1.85, -4.44, 21.06], [-1.88, -7.62, 21.32], [1.88, -4.23, 22.82], [-1.88, -9.8, 23.15], [-1.86, -7.84, 23.06], [1.9, -2.22, 23.26], [1.99, -5.99, 23.63], [1.88, -10.06, 6.6], [0.0, -7.83, 6.73], [1.88, -8.27, 6.98], [1.88, -6.28, 6.86], [-3.76, -5.75, 7.25], [1.88, -8.37, 8.77], [-3.76, -5.62, 9.04], [1.87, -8.22, 10.55], [-0.0, -7.7, 10.75], [-3.75, -5.76, 10.89], [1.88, -6.11, 11.11], [1.88, -9.99, 11.14], [1.88, -8.06, 12.84], [-3.75, -5.88, 12.87], [1.88, -6.23, 13.08], [0.0, -10.35, 13.25], [1.88, -9.82, 13.45], [1.88, -6.39, 14.9], [1.88, -9.68, 15.24], [1.88, -6.24, 16.69], [-3.75, -5.72, 16.9], [1.88, -9.84, 17.07], [-0.0, -10.19, 17.28], [1.88, -8.01, 17.31], [1.88, -6.08, 19.01], [1.88, -9.96, 19.05], [0.01, -10.3, 19.25], [0.01, -8.37, 19.41], [1.88, -7.84, 19.61], [0.05, -10.45, 21.12], [1.9, -7.69, 21.41], [0.0, -10.33, 22.91], [1.87, -9.79, 23.37], [1.82, -7.83, 23.21], [-0.03, -8.21, 23.31], [0.01, -12.09, 23.51], [0.07, -3.04, 47.16], [1.79, -4.81, 46.95], [4.01, -7.3, 46.95], [-5.55, -6.06, 45.54], [-2.73, -9.09, 45.51], [-1.31, -10.6, 44.15], [1.47, -7.58, 44.14], [0.08, -3.03, 42.54], [2.9, -6.06, 42.54], [1.49, -4.55, 40.94], [-1.33, -1.52, 40.94], [-5.55, -6.06, 39.58], [-2.74, -9.09, 39.58], [-1.33, -10.6, 38.23], [1.49, -7.57, 38.23], [0.08, -3.03, 36.62], [2.9, -6.06, 36.62], [1.49, -4.55, 35.02], [-1.33, -1.52, 35.02], [-5.55, -6.06, 33.66], [-2.74, -9.09, 33.66], [-1.33, -10.6, 32.31], [1.49, -7.57, 32.31], [0.08, -3.03, 30.7], [2.9, -6.06, 30.7], [1.51, -4.56, 29.09], [-1.33, -1.5, 29.13], [-5.56, -6.03, 27.78], [-2.75, -9.09, 27.69], [-1.03, -10.37, 26.31], [1.26, -7.86, 26.38], [2.97, -6.15, 25.69], [0.07, -9.1, 47.16], [-3.84, -4.81, 46.95], [-1.63, -7.3, 46.95], [0.08, -6.06, 45.54], [-2.73, -3.03, 45.51], [-1.31, -4.54, 44.15], [-4.16, -7.58, 44.14], [0.08, -9.09, 42.54], [-2.74, -6.06, 42.54], [-4.14, -4.55, 40.94], [-1.33, -7.57, 40.94], [0.08, -6.06, 39.58], [-2.74, -3.03, 39.58], [-1.33, -4.55, 38.23], [-4.14, -7.57, 38.23], [0.08, -9.09, 36.62], [-2.74, -6.06, 36.62], [-4.14, -4.55, 35.02], [-1.33, -7.57, 35.02], [0.08, -6.06, 33.66], [-2.74, -3.03, 33.66], [-1.33, -4.55, 32.31], [-4.14, -7.57, 32.31], [0.08, -9.09, 30.7], [-2.74, -6.06, 30.7], [-4.12, -4.55, 29.14], [-1.35, -7.57, 29.08], [0.08, -6.06, 27.71], [-2.73, -3.03, 27.78], [-1.09, -4.26, 26.37], [1.16, -1.73, 26.36], [-2.76, -6.04, 25.77]], "relaxed_positions_A": [[-0.0, -4.01, 6.6], [3.76, -7.83, 6.73], [0.0, -2.21, 6.98], [0.0, -0.22, 6.86], [-0.0, -5.75, 7.25], [-0.0, -2.32, 8.77], [-0.0, -5.62, 9.04], [-0.0, -2.17, 10.55], [3.75, -7.7, 10.75], [0.0, -5.76, 10.89], [0.0, -0.05, 11.11], [-0.0, -3.94, 11.14], [0.0, -2.0, 12.84], [0.0, -5.88, 12.87], [0.0, -0.18, 13.08], [-1.88, -4.3, 13.25], [0.0, -3.77, 13.45], [0.0, -0.33, 14.9], [0.0, -3.63, 15.24], [0.0, -0.19, 16.69], [0.0, -5.72, 16.9], [0.0, -3.78, 17.07], [-1.88, -4.13, 17.28], [0.0, -1.96, 17.31], [-0.0, -0.02, 19.0], [-0.01, -3.91, 19.04], [-1.88, -4.25, 19.29], [-1.88, -2.33, 19.41], [-0.0, -1.79, 19.6], [-1.9, -4.39, 21.17], [-0.02, -1.66, 21.37], [-1.88, -4.24, 22.97], [0.02, -3.75, 23.2], [0.02, -1.78, 23.19], [-1.86, -2.19, 23.43], [-1.98, -6.07, 23.59], [-1.88, -10.06, 6.6], [-3.75, -7.83, 6.73], [-1.88, -8.27, 6.98], [-1.88, -6.28, 6.86], [3.75, -5.75, 7.25], [-1.88, -8.37, 8.77], [3.75, -5.62, 9.04], [-1.88, -8.22, 10.55], [-3.76, -7.7, 10.75], [3.75, -5.76, 10.89], [-1.88, -6.11, 11.11], [-1.88, -9.99, 11.14], [-1.88, -8.06, 12.84], [3.75, -5.88, 12.87], [-1.88, -6.23, 13.08], [1.88, -4.3, 13.25], [-1.88, -9.82, 13.45], [-1.88, -6.39, 14.9], [-1.88, -9.68, 15.24], [-1.88, -6.24, 16.69], [3.75, -5.72, 16.9], [-1.88, -9.84, 17.07], [1.88, -4.13, 17.28], [-1.88, -8.01, 17.31], [-1.88, -6.06, 18.98], [-1.88, -9.96, 19.03], [1.87, -4.26, 19.23], [1.88, -2.33, 19.39], [-1.88, -7.84, 19.55], [1.85, -4.46, 21.05], [-1.87, -7.63, 21.32], [1.88, -4.24, 22.81], [-1.89, -9.8, 23.12], [-1.86, -7.85, 23.07], [1.91, -2.22, 23.25], [1.98, -5.98, 23.6], [1.88, -10.06, 6.6], [0.0, -7.83, 6.73], [1.88, -8.27, 6.98], [1.88, -6.28, 6.86], [-3.76, -5.75, 7.25], [1.88, -8.37, 8.77], [-3.76, -5.62, 9.04], [1.87, -8.22, 10.55], [-0.0, -7.7, 10.75], [-3.75, -5.76, 10.89], [1.88, -6.11, 11.11], [1.88, -9.99, 11.14], [1.88, -8.06, 12.84], [-3.75, -5.88, 12.87], [1.88, -6.23, 13.08], [0.0, -10.35, 13.25], [1.88, -9.82, 13.45], [1.88, -6.39, 14.9], [1.88, -9.68, 15.24], [1.88, -6.24, 16.69], [-3.75, -5.72, 16.9], [1.88, -9.84, 17.07], [0.0, -10.19, 17.28], [1.88, -8.01, 17.31], [1.88, -6.09, 18.99], [1.88, -9.96, 19.05], [0.01, -10.31, 19.27], [0.01, -8.38, 19.41], [1.88, -7.84, 19.63], [0.05, -10.46, 21.12], [1.89, -7.69, 21.42], [0.0, -10.33, 22.91], [1.87, -9.79, 23.34], [1.82, -7.83, 23.25], [-0.04, -8.22, 23.29], [0.01, -12.09, 23.5], [0.07, -3.04, 47.17], [1.79, -4.81, 46.96], [4.0, -7.3, 46.96], [-5.55, -6.06, 45.55], [-2.74, -9.09, 45.52], [-1.31, -10.59, 44.15], [1.47, -7.58, 44.15], [0.08, -3.03, 42.55], [2.89, -6.06, 42.55], [1.49, -4.54, 40.94], [-1.33, -1.52, 40.94], [-5.55, -6.06, 39.59], [-2.74, -9.08, 39.59], [-1.33, -10.6, 38.24], [1.49, -7.57, 38.24], [0.08, -3.03, 36.63], [2.89, -6.06, 36.63], [1.49, -4.54, 35.02], [-1.33, -1.52, 35.02], [-5.55, -6.06, 33.67], [-2.74, -9.08, 33.67], [-1.33, -10.6, 32.32], [1.49, -7.57, 32.32], [0.08, -3.03, 30.71], [2.89, -6.06, 30.71], [1.49, -4.57, 29.08], [-1.34, -1.5, 29.13], [-5.56, -6.04, 27.78], [-2.75, -9.09, 27.7], [-1.01, -10.34, 26.29], [1.27, -7.89, 26.3], [3.0, -6.14, 25.72], [0.07, -9.09, 47.17], [-3.85, -4.81, 46.96], [-1.63, -7.3, 46.96], [0.08, -6.06, 45.55], [-2.74, -3.03, 45.52], [-1.31, -4.54, 44.15], [-4.16, -7.58, 44.15], [0.08, -9.08, 42.55], [-2.74, -6.06, 42.55], [-4.15, -4.54, 40.94], [-1.33, -7.57, 40.94], [0.08, -6.06, 39.59], [-2.74, -3.03, 39.59], [-1.33, -4.54, 38.24], [-4.15, -7.57, 38.24], [0.08, -9.08, 36.63], [-2.74, -6.06, 36.63], [-4.15, -4.54, 35.02], [-1.33, -7.57, 35.02], [0.08, -6.06, 33.67], [-2.74, -3.03, 33.67], [-1.33, -4.54, 32.32], [-4.15, -7.57, 32.32], [0.08, -9.08, 30.71], [-2.74, -6.06, 30.71], [-4.12, -4.55, 29.13], [-1.34, -7.56, 29.08], [0.09, -6.07, 27.68], [-2.72, -3.03, 27.77], [-1.09, -4.24, 26.31], [1.14, -1.76, 26.32], [-2.81, -6.02, 25.81]], "largest_force_eV_per_A": 0.028}, "notes_on_the_results": {"known_limit": "Our DFT code often warns that a k-mesh, which is shifted off Γ, lacks the crystal's symmetry. For 107 bulk crystals with that warning, the HSE06 gaps were within 0.1 eV of VASP's. Its effect on the slabs is untested. ", "warnings": ["AlInAs₂'s bare levels, and so the dipole, are those of its partly filled plane, and may be far from a real surface's. So may the line-up, where the crystals hardly bond."]}, "run_times": ["structure search with the learned potential PET-MAD and D3 (172 atoms): 541 s on 16 vCPUs (AMD EPYC).", "r²SCAN+rVV10 potentials and edges of a bulk crystal in our DFT code, 2 runs (4 to 12 atoms): 4 to 6 s each on 16 vCPUs (AMD EPYC).", "HSE06 band edges of a bulk crystal in our DFT code, 2 runs (4 to 12 atoms): 7 to 10 s each on 16 vCPUs (AMD EPYC).", "r²SCAN+rVV10 relaxation of a slab in our DFT code, 3 runs (64 to 172 atoms): 45 to 274 s each on 16 vCPUs (AMD EPYC, Intel Xeon).", "r²SCAN+rVV10 single point of a slab in our DFT code, 3 runs (64 to 172 atoms): 65 to 637 s each on 16 vCPUs (AMD EPYC, Intel Xeon)."]}